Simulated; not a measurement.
{"material": "amorphous Si₃₉Al₃₂Sc₂₁La₈ oxynitride with 11% N", "family": "silicate, aluminate and oxynitride glasses", "design": {"Al": 32, "Mg": 0, "Sr": 0, "La": 8, "Y": 0, "Sc": 21, "Ta": 0, "Ti": 0, "nitrogen": 11}, "nominal_atomic_percent": {"Si": 14.96, "Al": 12.28, "Sc": 8.06, "La": 3.07, "O": 54.86, "N": 6.78}, "method": "One small cell of this glass, which a learned potential quenched from the melt. r²SCAN in the DFT code relaxed the atoms without spin, in a cell whose volume the potential had set, and HSE06 was run on the result. A gap lies between a cell's highest filled and lowest empty levels at Γ, so tail and defect states count. The formation energy is from the elements' crystals and O₂ and N₂ molecules, with no correction. The quench is many orders of magnitude faster than any real melt's, and the glass has no hydrogen or pores, so a deposited film may be denser or lighter. This composition may crystallise, unmix or lose nitrogen when it is really melted.", "check_against_measurements": "None of these values has been checked against measurements.", "atoms_in_the_cell": {"Al": 10, "La": 3, "N": 6, "O": 45, "Sc": 7, "Si": 12}, "shows_crystalline_order": false, "formation_energy_ev_per_atom": -2.986, "r2scan_gap_ev": 3.615, "hse06_gap_ev": 4.674, "relaxation": {"converged": true, "steps": 7, "energy_change_ev": -0.141, "largest_force_left_ev_per_angstrom": 0.063}, "structure_from_the_learned_potential": {"cubic_cell_side_angstrom": 10.231, "positions_angstrom": {"Al": [[2.649, 7.673, 0.066], [4.098, 4.938, 6.686], [4.174, 9.744, 8.765], [7.951, 2.576, 0.378], [6.472, 6.991, 5.866], [1.223, 1.842, 3.773], [5.35, 6.04, 2.937], [0.726, 8.873, 4.593], [1.735, 1.659, 9.615], [4.822, 9.857, 5.763]], "La": [[4.373, 9.353, 2.376], [9.524, 7.948, 8.998], [1.054, 4.371, 1.573]], "N": [[9.243, 8.003, 4.673], [4.383, 8.225, 9.827], [7.076, 8.799, 10.178], [8.58, 4.015, 7.647], [2.33, 8.727, 1.554], [7.571, 2.925, 4.563]], "O": [[1.604, 8.27, 8.987], [3.915, 9.99, 4.32], [9.341, 5.68, 9.821], [8.056, 4.014, 1.938], [9.98, 2.789, 3.324], [2.524, 2.775, 2.983], [5.547, 3.538, 6.413], [0.237, 7.156, 6.985], [3.304, 0.917, 9.337], [4.077, 7.083, 3.466], [0.982, 4.455, 8.413], [0.876, 0.021, 3.338], [2.432, 3.306, 10.044], [5.677, 0.505, 8.739], [4.87, 2.42, 4.129], [3.785, 9.318, 7.102], [7.949, 1.628, 2.037], [7.367, 9.092, 3.156], [1.979, 7.643, 4.918], [6.142, 8.679, 5.759], [6.587, 6.271, 9.362], [7.987, 9.532, 7.769], [1.194, 1.073, 0.958], [9.571, 3.186, 10.105], [7.984, 0.941, 9.894], [6.116, 0.954, 5.805], [5.901, 6.824, 1.441], [9.901, 9.21, 1.06], [9.694, 5.242, 5.184], [6.771, 6.6, 4.073], [3.31, 5.261, 5.15], [0.94, 9.681, 6.169], [0.841, 1.334, 8.142], [8.559, 6.882, 2.134], [6.562, 3.407, 9.81], [4.603, 2.001, 1.504], [3.982, 4.065, 8.373], [2.85, 5.973, 7.663], [4.732, 4.465, 2.533], [2.449, 5.861, 0.011], [1.192, 2.048, 5.526], [9.198, 1.165, 6.189], [7.992, 6.734, 6.67], [1.753, 5.794, 3.03], [5.473, 6.007, 6.815]], "Sc": [[4.599, 2.5, 9.763], [6.651, 4.624, 7.996], [2.198, 7.831, 7.1], [8.105, 9.9, 1.439], [7.69, 5.654, 0.855], [9.254, 3.386, 5.825], [7.822, 9.933, 5.8]], "Si": [[9.412, 6.662, 5.855], [8.324, 2.846, 3.082], [2.734, 6.382, 4.14], [9.656, 4.307, 8.878], [0.554, 0.978, 6.612], [2.529, 4.824, 8.926], [4.179, 2.943, 2.777], [5.886, 7.547, 10.134], [7.128, 10.088, 9.037], [8.046, 7.616, 3.459], [1.086, 9.818, 1.619], [6.052, 2.525, 5.229]]}}, "structure_relaxed_by_dft": {"cubic_cell_side_angstrom": 10.231, "positions_angstrom": {"Al": [[2.646, 7.662, 0.049], [4.084, 4.988, 6.719], [4.171, 9.759, 8.763], [7.979, 2.569, 0.371], [6.447, 7.008, 5.859], [1.251, 1.817, 3.784], [5.327, 6.064, 2.926], [0.721, 8.857, 4.584], [1.708, 1.655, 9.625], [4.795, 9.866, 5.751]], "La": [[4.414, 9.421, 2.355], [9.473, 7.879, 8.989], [1.017, 4.368, 1.601]], "N": [[9.223, 8.004, 4.656], [4.378, 8.204, 9.789], [7.041, 8.832, 10.215], [8.577, 3.994, 7.627], [2.347, 8.738, 1.519], [7.592, 2.941, 4.565]], "O": [[1.568, 8.265, 8.981], [3.892, 10.044, 4.308], [9.345, 5.613, 9.832], [8.162, 3.989, 1.919], [9.999, 2.758, 3.354], [2.53, 2.775, 2.989], [5.599, 3.572, 6.428], [0.208, 7.164, 6.981], [3.298, 0.915, 9.386], [4.079, 7.113, 3.493], [0.976, 4.431, 8.373], [0.876, 0.005, 3.33], [2.42, 3.301, 10.047], [5.666, 0.536, 8.757], [4.889, 2.454, 4.143], [3.777, 9.341, 7.104], [7.957, 1.621, 2.035], [7.337, 9.059, 3.08], [1.958, 7.62, 4.916], [6.141, 8.704, 5.725], [6.679, 6.314, 9.365], [7.944, 9.536, 7.794], [1.161, 1.056, 0.959], [9.613, 3.116, 10.066], [8.005, 0.941, 9.886], [6.103, 0.979, 5.826], [5.901, 6.797, 1.425], [9.898, 9.159, 1.07], [9.705, 5.251, 5.174], [6.758, 6.603, 4.06], [3.326, 5.264, 5.16], [0.966, 9.663, 6.153], [0.871, 1.301, 8.122], [8.571, 6.84, 2.131], [6.581, 3.437, 9.838], [4.604, 2.017, 1.528], [3.968, 4.076, 8.376], [2.817, 5.995, 7.679], [4.711, 4.487, 2.541], [2.405, 5.852, 0.017], [1.226, 2.032, 5.532], [9.218, 1.148, 6.169], [7.976, 6.722, 6.655], [1.781, 5.791, 3.021], [5.46, 6.05, 6.85]], "Sc": [[4.564, 2.499, 9.788], [6.681, 4.651, 7.994], [2.163, 7.843, 7.112], [8.133, 9.9, 1.434], [7.692, 5.616, 0.872], [9.295, 3.408, 5.809], [7.788, 9.974, 5.861]], "Si": [[9.395, 6.67, 5.838], [8.357, 2.825, 3.083], [2.743, 6.381, 4.148], [9.668, 4.25, 8.865], [0.572, 0.954, 6.592], [2.509, 4.819, 8.929], [4.179, 2.966, 2.794], [5.884, 7.55, 10.134], [7.106, 10.109, 9.071], [8.029, 7.613, 3.434], [1.081, 9.799, 1.611], [6.069, 2.556, 5.242]]}}, "run_times": ["a learned potential's quench at 7 K/ps in LAMMPS, 4 melts to a run, 4 runs (399 to 401 atoms): 5,808 to 5,975 s each on 4 vCPUs (AMD EPYC).", "a learned potential's quench of 6 small cells in LAMMPS (81 atoms): 342 s on 4 vCPUs (AMD EPYC).", "r²SCAN relaxation, 6 runs (81 to 83 atoms): 31 to 103 s each on 16 vCPUs (AMD EPYC, Intel Xeon).", "r²SCAN single point, 6 runs (81 to 83 atoms): 6 to 10 s each on 16 vCPUs (AMD EPYC).", "HSE06 single point, 6 runs (81 to 83 atoms): 14 to 35 s each on 16 vCPUs (AMD EPYC, Intel Xeon)."]}